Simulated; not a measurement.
{"title": "Ordered monolayers of R–CH=CH₂ (R = octyl) on Ge(100)-(2×1), with one H on each dimer atom", "method": "Plane-wave PAW DFT in VASP 6.6.1, at 0 K with no vibrations. rev-vdW-DF2 relaxed the structures, and r²SCAN+rVV10, optB88-vdW and BEEF-vdW are single points on those. The three vdW-DFs use VASP's recommended PAW datasets at 500 eV, and r²SCAN+rVV10 harder ones at 600 eV. The single points have real-space projectors, a dipole correction and on a metal a finer mesh of k-points than the relaxations. Smearing is Gaussian, of 0.15 eV on a metal and otherwise 0.03, and energies are extrapolated to none. At each density, rigid molecules with extended chains were packed from random starts, the learned potential PET-MAD-S with D3 relaxed and varied the best of those, and DFT relaxed the lowest few. The free molecule is the lowest of up to four conformers, with its chain extended.", "known_errors": "This kind of calculation missed our marks against measured monolayers, each of which was compared at its measured density, or else at the one with the lowest energy per molecule. For 33 layers the change of work function was off by 0.5 to 0.6 eV (69 to 87%, by the functional), mostly too negative, which is about as poor as guessing one value. Only 8 of those were measured from a clean face, and there rev-vdW-DF2 was off by 0.4 eV (56%). The tilts of 22 were off by 23° (109%), mostly too large. The thicknesses of 13 were off by 18%, and the densities of 18 by 19%, both mostly too small. The energies are unchecked. A second, harder search of 55 random layers found a packing over 0.1 eV lower for 3 of them, by up to 0.3 eV (16%). It moved their changes of work function, which depend strongly on the packing, by about 0.14 eV (12%) on average, and by up to 1.6 eV. Finer k-points moved 16 layers' energies by at most 0.02 eV (0.3% on average). The layer is a perfect crystal with at most three molecules in its cell, on a flat face. So small a cell can space the heads unevenly, which overstates a layer's crowding. A real layer has disordered chains, domains and pinholes, and may rebuild the face, as thiolates do on Cu, Ag and Au by binding adatoms. The search started from the stated form of the head, with acidic protons free to move, so another form may be lower. No barrier to forming the layer, or to its falling apart, was calculated. The energies leave out the entropy that a gas loses on binding, and any solvent, so they don't by themselves say which density forms. ", "face": {"name": "Ge(100)-(2×1), with one H on each dimer atom", "made": "The slab was cut from the bulk crystal, with 7 atomic layers and an H-capped back. The lowest 2 layers and their H are held. It keeps the lattice constants of r²SCAN+rVV10, and was relaxed again in each layer's own cell."}, "molecule": {"formula": "C₁₀H₂₀", "smiles": "C=CCCCCCCCC", "R": "octyl"}, "equation": "Ge–H* + R–CH=CH₂ → Ge–CH₂CH₂R*", "notation": "* marks what is on the face, and a negative energy is downhill from the clean face and the gas. A tilt is from the face's normal, and the thickness runs from the clean face's highest atom to each molecule's highest, both other than H, and is averaged over the cell's molecules. The change of work function is that of the vacuum level over the face, against that under the slab. It leaves out band bending.", "layers": [{"molecules_per_nm²": 3.13, "area_per_molecule_Å²": 32.0, "molecules_in_the_cell": 1, "k_points": "2×4", "energy_of_the_equation_per_molecule_eV": {"rev-vdW-DF2": -1.97, "r²SCAN+rVV10": -2.09, "optB88-vdW": -2.26, "BEEF-vdW": -1.62}, "energy_per_area_in_rev-vdW-DF2_eV_per_nm²": -6.1, "change_of_work_function_eV": {"rev-vdW-DF2": -0.67, "r²SCAN+rVV10": -0.67, "optB88-vdW": -0.68, "BEEF-vdW": -0.69}, "tilt_of_each_tail_degrees": [59], "thickness_Å": 7.8, "gauche_bonds_within_the_cell's_tails": 0, "each_molecule's_bonds_to_the_face_Å": ["C–Ge 2.01"], "packings_relaxed_with_the_potential": 80, "DFT's_other_packings_above_it_eV_per_molecule": [0.19, 0.24]}], "structure_of_one_layer": {"molecules_per_nm²": 3.13, "cell_Å": [[5.657, -5.657, 0.0], [2.828, 2.828, 0.0], [0.0, 0.0, 42.0]], "atoms_Å": ["Ge 2.83 0.00 1.94 held", "H 1.98 -0.85 1.01 held", "H 3.68 0.85 1.01 held", "Ge 5.66 -2.83 1.94 held", "H 4.81 -3.67 1.00 held", "H 6.50 -1.98 1.00 held", "Ge 4.24 -1.41 3.35 held", "Ge 1.41 1.41 3.35 held", "Ge 2.85 -2.85 4.80", "Ge 5.64 -5.64 4.80", "Ge 4.25 -4.25 6.32", "Ge 1.41 -1.41 6.18", "Ge 5.67 -2.85 7.82", "Ge 2.83 0.01 7.58", "Ge 1.50 1.34 9.19", "Ge 4.16 -1.37 9.14", "Ge 0.54 -0.53 10.50", "Ge 5.11 0.51 10.42", "H 5.47 0.12 11.88", "C 3.14 2.83 12.42", "C 2.38 4.15 12.59", "C 2.42 4.72 14.02", "C 1.62 6.02 14.13", "C 1.67 6.70 15.50", "C 0.85 7.99 15.53", "C 0.83 8.68 16.89", "C 0.03 9.99 16.90", "C -0.02 10.67 18.26", "C -0.78 12.00 18.24", "H 2.65 2.00 12.96", "H 4.17 2.91 12.82", "H 2.79 4.91 11.90", "H 1.33 4.01 12.28", "H 3.48 4.90 14.31", "H 2.03 3.97 14.73", "H 1.97 6.73 13.36", "H 0.57 5.81 13.88", "H 2.72 6.93 15.77", "H 1.30 6.01 16.28", "H -0.19 7.76 15.22", "H 1.24 8.69 14.77", "H 1.87 8.89 17.21", "H 0.41 7.99 17.65", "H -1.00 9.79 16.55", "H 0.47 10.68 16.15", "H -0.48 9.99 19.00", "H 1.01 10.84 18.62", "H -0.77 12.49 19.23", "H -1.84 11.85 17.96", "H -0.34 12.69 17.51"]}, "run_times": ["rev-vdW-DF2 relaxation of a molecule in VASP, with the learned potential PET-MAD-S choosing the steps, 2 runs (30 atoms): 286 to 336 s each on 32 vCPUs (AMD EPYC).", "single points of a molecule in VASP, in rev-vdW-DF2, optB88-vdW, BEEF-vdW (30 atoms): 298 s on 32 vCPUs (AMD EPYC).", "single points of a molecule in VASP, in r²SCAN+rVV10 (30 atoms): 506 s on 32 vCPUs (AMD EPYC).", "search over packings with the learned potential PET-MAD-S and D3 (50 atoms): 250 s on 16 vCPUs (AMD EPYC).", "rev-vdW-DF2 relaxation in VASP, with the learned potential PET-MAD-S choosing the steps, 5 runs (20 to 50 atoms): 525 to 2,160 s each on 16 vCPUs (AMD EPYC).", "single points in VASP, in rev-vdW-DF2, optB88-vdW, BEEF-vdW, 2 runs (20 to 50 atoms): 1,188 to 1,700 s each on 16 vCPUs (AMD EPYC).", "single points in VASP, in r²SCAN+rVV10, 2 runs (20 to 50 atoms): 413 to 888 s each on 32 vCPUs (AMD EPYC).", "single points in VASP, in rev-vdW-DF2, with spin (50 atoms): 520 s on 16 vCPUs (AMD EPYC)."]}